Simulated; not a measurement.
{"formula": "BaAg4S3", "space_group": "Cmcm", "property": "phonon spectrum", "method": {"name": "harmonic phonons by finite displacements in r²SCAN", "program": "Our DFT code for the forces and phonopy 4.13 for the interpolation, with our own scripts for the force constants and sums", "known_error": "In our tests of r²SCAN, 11 of 136 crystals with a measured structure had an imaginary mode, and in 7 crystals whose lowest mode was at 20i to 73i cm⁻¹, VASP's lay within 9 cm⁻¹ of it."}, "notes": ["The force constants are from frozen waves at 6 distinct wavevectors, on a superlattice that is at least 8 Å across.", "The LO–TO splitting is from Born charges and ε∞ found by perturbation theory in our DFT code with r²SCAN.", "The optical frequencies at Γ are without the shift of the longitudinal modes.", "The zone's boundary is listed only where a wave doubles the cell.", "The dispersion's lines are in the reciprocal axes of the conventional cell, and run from Γ up to the wave that doubles the primitive cell. A point with * is interpolated, which is least sure for the lowest branches, and can make a real mode imaginary. At ζ = 0 the longitudinal modes have their shift for that direction. On a superlattice under 10 Å across, a low mode with * can be off by half or more, as one was in our test of HfVGe. A mode with * that lies below the lowest calculated one may be the interpolation's own error.", "A negative frequency is an imaginary one.", "Wavevectors q are in the reciprocal axes of the conventional cell. After ≡ comes the shortest equivalent one.", "The remaining notes are on the crystal's structure and ground state.", "r²SCAN puts Cu's and Ag's filled d levels too high, so such a compound's gap is typically 0.6 to 1.1 eV too narrow, and can close."], "caution": "Some of these results are doubtful; see the notes after them.", "structure": {"cell": {"a": 4.302, "b": 14.518, "c": 11.358}, "sites": [["Ag", "8f", 0, 0.0036, 0.128], ["Ag", "8f", 0, 0.3897, 0.5222], ["Ba", "4c", 0, 0.2553, 0.25], ["S", "4c", 0, 0.5825, 0.25], ["S", "8f", 0, 0.1606, 0.5687]], "relaxed_in": "r²SCAN", "starting_structure": "a guess, made by putting other elements into another crystal's structure, and relaxing or resizing it with learned potentials"}, "values": {"has_imaginary_modes": true, "most_imaginary_frequency_cm-1": -31, "most_imaginary_at": "q = (0, 0, 1/2)", "highest_frequency_cm-1": 295, "optical_frequencies_at_gamma_cm-1": [-26, -26, -15, -15, 18, 35, 36, 39, 39, 42, 51, 53, 56, 66, 68, 74, 76, 81, 83, 84, 84, 87, 94, 94, 100, 101, 107, 116, 132, 135, 141, 152, 156, 187, 194, 220, 237, 245, 250, 256, 257, 257, 260, 261, 264], "highest_longitudinal_frequency_at_gamma_cm-1": 280, "frequencies_at_zone_boundary_cm-1": {"q = (0, 0, 1/2)": [-31, -31, 8, 8, 16, 16, 25, 25, 40, 40, 47, 47, 50, 50, 52, 52, 66, 66, 73, 73, 75, 75, 86, 86, 88, 88, 95, 95, 108, 108, 128, 128, 154, 154, 167, 167, 192, 192, 233, 233, 251, 251, 257, 257, 260, 260, 260, 260], "q = (1/2, 1/2, 0)": [-30, -29, -27, 27, 28, 32, 39, 40, 42, 45, 48, 49, 52, 52, 63, 64, 64, 70, 74, 75, 76, 77, 88, 97, 98, 100, 109, 112, 118, 136, 145, 145, 174, 179, 184, 191, 205, 209, 226, 231, 242, 245, 252, 254, 287, 289, 292, 295], "q = (1, 0, 1/2) ≡ (0, 1, 1/2)": [-29, -29, 15, 15, 18, 18, 29, 29, 42, 42, 47, 47, 53, 53, 56, 56, 70, 70, 72, 72, 73, 73, 80, 80, 84, 84, 98, 98, 107, 107, 129, 129, 145, 145, 163, 163, 187, 187, 230, 230, 251, 251, 254, 254, 261, 261, 264, 264], "q = (1/2, 1/2, 1/2)": [-29, -29, 26, 26, 31, 31, 34, 34, 44, 44, 47, 47, 53, 53, 63, 63, 64, 64, 74, 74, 80, 80, 82, 82, 100, 100, 114, 114, 128, 128, 145, 145, 171, 171, 196, 196, 204, 204, 229, 229, 244, 244, 253, 253, 288, 288, 293, 293], "q = (1, 0, 0) ≡ (0, 1, 0)": [-29, -26, -26, -9, 17, 21, 26, 33, 34, 36, 37, 45, 47, 55, 56, 61, 64, 66, 70, 75, 77, 78, 82, 84, 87, 91, 94, 102, 104, 105, 119, 134, 134, 139, 155, 157, 190, 196, 218, 242, 249, 251, 252, 258, 261, 262, 264, 264]}, "dispersion_cm-1": {"(ζ, 0, 0)": {"ζ = 0": [-26, -26, -15, -15, 0, 0, 0, 18, 36, 39, 39, 42, 51, 52, 53, 56, 66, 68, 74, 78, 81, 83, 84, 84, 87, 94, 100, 101, 107, 116, 132, 135, 141, 152, 155, 156, 187, 194, 220, 237, 245, 250, 256, 257, 260, 261, 264, 280], "ζ = 1/2*": [-30, -29, -27, 27, 27, 32, 39, 39, 42, 45, 48, 49, 52, 52, 63, 64, 65, 71, 72, 75, 76, 78, 88, 97, 97, 101, 108, 112, 118, 136, 145, 145, 174, 179, 184, 191, 205, 209, 226, 231, 243, 245, 251, 255, 286, 290, 292, 295], "ζ = 5/6*": [-38, -10, -9, -9, 20, 27, 30, 31, 39, 42, 43, 43, 49, 51, 54, 62, 66, 67, 76, 77, 79, 81, 87, 90, 92, 96, 102, 105, 116, 123, 130, 136, 149, 152, 156, 159, 191, 191, 221, 239, 242, 246, 253, 256, 265, 273, 274, 275], "ζ = 1": [-29, -26, -26, -9, 17, 21, 26, 33, 34, 36, 37, 45, 47, 55, 56, 61, 64, 66, 70, 75, 77, 78, 82, 84, 87, 91, 94, 102, 104, 105, 119, 134, 134, 139, 155, 157, 190, 196, 218, 242, 249, 251, 252, 258, 261, 262, 264, 264]}, "(0, ζ, 0)": {"ζ = 0": [-26, -26, -15, -15, 0, 0, 0, 18, 35, 36, 39, 42, 42, 51, 53, 56, 66, 68, 74, 76, 81, 83, 84, 87, 90, 94, 94, 101, 101, 107, 118, 132, 135, 141, 156, 171, 187, 194, 220, 245, 250, 256, 257, 257, 260, 260, 261, 264], "ζ = 1/2*": [-28, -27, -18, -12, -7, 19, 20, 28, 39, 39, 40, 44, 47, 49, 51, 56, 61, 65, 73, 75, 80, 84, 84, 86, 89, 90, 94, 102, 104, 105, 118, 133, 135, 140, 155, 164, 189, 195, 219, 244, 249, 253, 254, 257, 260, 263, 263, 263], "ζ = 1": [-29, -26, -26, -9, 17, 21, 26, 33, 34, 36, 37, 45, 47, 55, 56, 61, 64, 66, 70, 75, 77, 78, 82, 84, 87, 91, 94, 102, 104, 105, 119, 134, 134, 139, 155, 157, 190, 196, 218, 242, 249, 251, 252, 258, 261, 262, 264, 264]}, "(0, 0, ζ)": {"ζ = 0": [-26, -26, -15, -14, 0, 0, 0, 18, 35, 36, 39, 39, 42, 53, 56, 59, 66, 68, 74, 76, 81, 83, 84, 84, 94, 94, 94, 100, 101, 107, 116, 135, 141, 152, 156, 187, 189, 194, 229, 237, 250, 250, 256, 257, 257, 260, 261, 264], "ζ = 1/4*": [-30, -29, -5, -4, -3, 15, 23, 25, 32, 38, 39, 42, 46, 54, 55, 58, 64, 70, 73, 75, 76, 82, 84, 84, 89, 92, 93, 99, 105, 108, 121, 133, 149, 153, 155, 181, 191, 194, 230, 236, 251, 251, 256, 257, 257, 260, 261, 263], "ζ = 11/24*": [-31, -31, 7, 9, 15, 16, 25, 26, 40, 41, 46, 47, 49, 51, 53, 54, 64, 67, 73, 73, 74, 76, 86, 86, 88, 89, 94, 95, 108, 108, 127, 129, 154, 154, 164, 170, 192, 193, 232, 233, 251, 251, 256, 257, 259, 260, 260, 260], "ζ = 1/2": [-31, -31, 8, 8, 16, 16, 25, 25, 40, 40, 47, 47, 50, 50, 52, 52, 66, 66, 73, 73, 75, 75, 86, 86, 88, 88, 95, 95, 108, 108, 128, 128, 154, 154, 167, 167, 192, 192, 233, 233, 251, 251, 257, 257, 260, 260, 260, 260]}}, "density_of_states": {"bin_width_cm-1": 20, "percent_of_modes": [2, 10, 13, 13, 10, 7, 4, 5, 3, 5, 1, 4, 8, 4, 4], "percent_imaginary": 5.8}, "mean_frequency_cm-1": null, "zero_point_energy_meV_per_atom": null, "vibrational_entropy_J_per_K_mol_atoms": null, "isochoric_heat_capacity_J_per_K_mol_atoms": null}, "ground_state": {"method": "r²SCAN", "program": "our DFT code", "energy_above_hull_meV_per_atom": 33, "magnetic_order": "none"}, "notes_on_the_results": {"notes": ["There are imaginary modes at 6 of the 6 wavevectors that were calculated. The lowest calculated mode is 31i cm⁻¹ at q = (0, 0, 1/2). It has 84% of its kinetic energy on Ag, and moves the atoms mostly along a. Ag moves furthest. So the crystal would distort at 0 K, unless zero-point motion prevents it. Heat can make such a structure stable, which harmonic phonons can't show.", "The sums over the modes don't count as values, since they need every mode to be real. With every imaginary mode, which is 5.8% of all, taken as a real one of the same size, the sums over the zone give a mean frequency of 120 cm⁻¹, a zero-point energy of 22.3 meV per atom, and at 298 K an entropy of 46.7 and a heat capacity of 24.0 J/(K·mol of atoms). The lowest gap in the spectrum runs from 210 to 218 cm⁻¹."]}, "run_times": {"this_property": ["Our DFT code, r²SCAN single point, 66 runs: from 20 s (16 atoms, 192 k-points) to 95 s (32 atoms, 96 k-points) on 16 vCPUs (AMD EPYC), summing to 74 min.", "Our DFT code, r²SCAN DFPT permittivity and Born charges with their ground state (16 atoms, 120 k-points, further k-points of its own for the field's response): 92 s on 16 vCPUs (AMD EPYC).", "phonopy, phonon spectrum and thermal properties from given force constants (16 atoms): 9 s on 4 vCPUs (Intel Xeon).", "phonopy, phonon density of states from given force constants (16 atoms): 5 s on 4 vCPUs (Intel Xeon).", "phonopy, phonon dispersion from given force constants (16 atoms): 2 s on 4 vCPUs (Intel Xeon).", "Together these used 20 vCPU-hours."]}}